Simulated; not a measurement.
{"series": "Adsorption of water and the alcohols, ROH, on hydroxylated monoclinic HfO₂(001), with 7.6 bridging OH per nm², beyond DFT", "what_changes": "the group R", "about": "These values are gathered from the members' own records, and the series may have further members that aren't given here. A pair of members is compared in the methods that have both. The methods disagree on it if two put it in opposite orders, each by more than any stated margin, and it's otherwise too close to tell if one is within that margin. Signs are counted likewise. A percentage is null where the mean size is within the margin. Agreement between methods doesn't show that they're right.", "quantities": [{"quantity": "adsorption energy, in eV", "methods_and_checks": ["Plane-wave PAW DFT, with one adsorbate in a periodic slab's cell. A learned potential proposed the poses, r²SCAN+rVV10 relaxed the best, and the other functionals took its lowest structure, which they relaxed again on metals and left as it was elsewhere, so another form may be lower in them. Each value is for the lowest structure found in which the adsorbate stays whole, counted from the clean slab and the free adsorbate, and is negative for binding. A member that reacted in every start, or in effect in its lowest structure, is missing. Reactions weren't searched for and no barrier was calculated, so a member with no remark on a lower product may be only metastable too. Members can also differ in their cell, as each one's coverage shows, and unlike surfaces in their slab's thickness and in how fully they're ended. The methods beyond DFT are single points on r²SCAN+rVV10's structures. The RPA takes the whole slab and PBEsol's orbitals, and rSE adds renormalised single excitations. A CCSD(T)-corrected value is RPA+rSE's on the slab, or failing that r²SCAN+rVV10's, plus CCSD(T)'s difference from it on a capped cluster."], "members": [{"member": "H2O", "note": "0.9 per nm²; O bonded to the surface's Hf at 2.34 Å, hydrogen-bonded; in r²SCAN+rVV10 its class is unchecked against measurements; in RPA+rSE its class is unchecked against measurements", "RPA+rSE": -1.0, "RPA": -0.83, "r²SCAN+rVV10": -1.01, "rev-vdW-DF2": -0.84, "RPBE-D3": -0.73, "HSE06-D3": -0.88, "ωB97M-V": -0.97}, {"member": "EtOH", "note": "0.9 per nm²; O bonded to the surface's Hf at 2.35 Å, hydrogen-bonded; in r²SCAN+rVV10 its class is unchecked against measurements; in RPA+rSE its class is unchecked against measurements", "RPA+rSE": -1.23, "RPA": -1.04, "r²SCAN+rVV10": -1.22, "rev-vdW-DF2": -1.04, "RPBE-D3": -0.95, "HSE06-D3": -1.13, "ωB97M-V": -1.23}], "agreement": {"margin": 0.05, "all methods": {"on_each_member's_sign": {"agree": 2, "disagree": 0}, "on_each_pair's_order": {"agree": 1, "disagree": 0}}, "RPA against RPA+rSE": {"on_each_member's_sign": {"agree": 2, "disagree": 0}, "on_each_pair's_order": {"agree": 1, "disagree": 0}, "mean_difference": 0.18, "mean_absolute_difference_as_percent_of_the_mean_size": 16.1, "mean_absolute_difference_in_changes_between_members_as_percent_of_their_mean_size": 8.7}, "r²SCAN+rVV10 against RPA+rSE": {"on_each_member's_sign": {"agree": 2, "disagree": 0}, "on_each_pair's_order": {"agree": 1, "disagree": 0}, "mean_difference": 0.0, "mean_absolute_difference_as_percent_of_the_mean_size": 0.9, "mean_absolute_difference_in_changes_between_members_as_percent_of_their_mean_size": 8.7}, "rev-vdW-DF2 against RPA+rSE": {"on_each_member's_sign": {"agree": 2, "disagree": 0}, "on_each_pair's_order": {"agree": 1, "disagree": 0}, "mean_difference": 0.175, "mean_absolute_difference_as_percent_of_the_mean_size": 15.7, "mean_absolute_difference_in_changes_between_members_as_percent_of_their_mean_size": 13.0}, "RPBE-D3 against RPA+rSE": {"on_each_member's_sign": {"agree": 2, "disagree": 0}, "on_each_pair's_order": {"agree": 1, "disagree": 0}, "mean_difference": 0.275, "mean_absolute_difference_as_percent_of_the_mean_size": 24.7, "mean_absolute_difference_in_changes_between_members_as_percent_of_their_mean_size": 4.3}, "HSE06-D3 against RPA+rSE": {"on_each_member's_sign": {"agree": 2, "disagree": 0}, "on_each_pair's_order": {"agree": 1, "disagree": 0}, "mean_difference": 0.11, "mean_absolute_difference_as_percent_of_the_mean_size": 9.9, "mean_absolute_difference_in_changes_between_members_as_percent_of_their_mean_size": 8.7}, "ωB97M-V against RPA+rSE": {"on_each_member's_sign": {"agree": 2, "disagree": 0}, "on_each_pair's_order": {"agree": 1, "disagree": 0}, "mean_difference": 0.015, "mean_absolute_difference_as_percent_of_the_mean_size": 1.3, "mean_absolute_difference_in_changes_between_members_as_percent_of_their_mean_size": 13.0}}}]}